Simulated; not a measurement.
{"property": "structure and energy of a dislocation's core", "host": "AlP", "host_structure": "zinc-blende", "dislocation": "90° Shockley partial", "burgers_vector": "1/6⟨112⟩, 2.24 Å long", "line": "⟨110⟩", "glide_plane": "{111}", "form": "P core: glide set, unreconstructed; Al core: another bonding, which relaxed from the start 'glide set, unreconstructed'", "series": "The 90° Shockley partial by host and by form, and the dislocations of AlP.", "cell": "A periodic cell of 288 atoms, 7.7 Å long along the line, has two straight dislocations of opposite sign, joined by a ribbon of intrinsic stacking fault. Each lies 18 Å from the nearest other, and the cell was strained to cancel its mean stress, except along the line. The two cores are chemically unlike, and can carry opposite charges, which shifts each one's electrostatic potential.", "method": "Plane-wave PAW DFT, at 0 K, with no vibrations or spin–orbit coupling. Every run has a cutoff of 330 eV (the middle of its fade, and below the program's default for many elements) and Gaussian smearing of 0.01 eV. r²SCAN relaxed the structures, at its own lattice. The values in HSE06 and a dielectric-dependent r²SCAN hybrid (13.6% exact exchange, which is 1/ε∞ in r²SCAN) are single points on those. Each supercell's energy follows the DFT code's search for lower electronic states, magnetic ones included. Forces are under 0.005 eV/Å on a 1×1×2 k-mesh that is shifted by a quarter step. The final energies and bands are on Γ-centred meshes, of 1×1×6 in r²SCAN, and 1×1×4 in HSE06 and the dielectric-dependent r²SCAN hybrid.", "search": "Classical potentials, fitted to other crystals of this sort or to this one, relaxed 708 starts from elasticity, some after heating. DFT relaxed 3 of their low or well-known forms. The learned potential PET-MAD then relaxed 320 random leaps from the lowest, and DFT relaxed 2 of its other forms. Only neutral, stoichiometric cells of this period were tried.", "definition": "Energies are for each Å of one dislocation, as the mean of the two. The excess is over the same atoms in the perfect crystal, and depends on this cell. The core's energy is that less the array's anisotropic elastic energy and the fault's, such that a lone dipole of width d along x has 2 E_core + 2 K ln(d/b) + γd. So it depends on the choice of b as the core's radius. The excess volume is the cell's over the crystal's for the same atoms, at the crystal's length along the line. Forms are compared by the core's energy, with r²SCAN's elastic and fault energies in every method.", "known_errors": "This kind of calculation missed its check against measurements. Only 4 of 11 HSE06 level depths were within a factor of 1.5 (median error 61%), and those of partials in CdTe, ZnSe and GaN, which charge each other in these cells, were 680–850% too deep. r²SCAN matched 9 of 11 imaged forms, no better than guessing, missing AlN's edge and GaN's mixed core. Two spacings in CdTe were 1% and 11% too wide. Energies and bond lengths are unchecked. For the lowest forms of 12 partials and Lomer dislocations, a cell with 1.8 times the atoms changed the core's energy by 0.005 eV/Å (2%) on average, and the array's HSE06 gap by 0.05 eV (5%). Split and metallic cores can change several times as much. In 19 random cases, twice as many leaps from another seed found a lower form twice, by up to 0.015 eV/Å (4%), and once missed the first search's, by 0.07 eV/Å (12%). In 58 tests of r²SCAN, PBEsol and RPBE on small cells, these settings gave forces within 0.5% of those at 600 eV with the default cores.", "excess_energy_eV_per_ang": {"r²SCAN": 0.757, "HSE06": 0.764, "dielectric-dependent r²SCAN hybrid": 0.787}, "in_r²SCAN": {"core_energy_eV_per_ang": 0.388, "elastic_energy_eV_per_ang": 0.355, "prefactor_K_eV_per_ang": 0.174, "fault_energy_mJ_per_m2": 22, "excess_volume_ang3_per_ang": 0.2, "crystal": {"lattice_ang": {"a": 5.478}, "stiffness_GPa": {"C11": 137, "C12": 67, "C44": 67}}}, "forms": {"energy_over_r²SCAN's_lowest_form_eV_per_ang": {"glide set, with the double-period reconstruction": {"r²SCAN": 0.0, "HSE06": 0.0, "dielectric-dependent r²SCAN hybrid": 0.0}, "glide set, with the single-period reconstruction": {"r²SCAN": 0.044, "HSE06": 0.046, "dielectric-dependent r²SCAN hybrid": 0.045}, "P core: glide set, unreconstructed; Al core: another bonding, which relaxed from the start 'glide set, unreconstructed'": {"r²SCAN": 0.067, "HSE06": 0.09, "dielectric-dependent r²SCAN hybrid": 0.079}}, "agreement": "No method puts another form more than 0.005 eV/Å below r²SCAN's lowest."}, "Kohn_Sham_levels": {"about": "In eV above the perfect crystal's valence edge, as the potential at the atoms farthest from the cores places it, and at the mesh's k-points. Each lowest_empty_level includes any fall that r²SCAN finds on a mesh with 3×3 points across the line, which catches valleys away from Γ. They include the shifts from the array's strain and its fault. Where has_gap is false, bands overlap or are partly filled. bands has up to four filled and four empty ones that reach into the gap (in a magnetic cell each is one spin's), each as its lowest and highest level, its filling, and at its end nearest mid-gap its shares within 2.3 bonds of the P core and the Al core (where an even spread gives 0.12).", "r²SCAN": {"crystal's_gap": 1.92, "highest_filled_level": 1.34, "lowest_empty_level": 1.45, "has_gap": true, "sum_of_the_moments'_sizes_muB": 0.48}, "HSE06": {"crystal's_gap": 2.28, "highest_filled_level": 1.43, "lowest_empty_level": 1.82, "has_gap": true, "sum_of_the_moments'_sizes_muB": 0.76, "bands": [[0.35, 0.5, 1.0, 0.91, 0.0], [0.35, 0.5, 1.0, 0.91, 0.0], [0.56, 1.43, 1.0, 0.95, 0.0], [0.57, 1.43, 1.0, 0.95, 0.0], [1.82, 2.0, 0.0, 0.0, 0.82], [1.82, 2.0, 0.0, 0.0, 0.82], [1.96, 2.17, 0.0, 0.0, 0.81], [1.96, 2.17, 0.0, 0.0, 0.81]]}, "dielectric-dependent r²SCAN hybrid": {"crystal's_gap": 2.58, "highest_filled_level": 1.4, "lowest_empty_level": 2.09, "has_gap": true, "sum_of_the_moments'_sizes_muB": 0.84}}, "structure_in_r²SCAN": {"about": "z is along the line, and y normal to {111}. The atoms nearest to a core are given as element, x, y and z in Å from its middle, and Löwdin charge in e (less the cell's mean). Atoms count as bonded within 1.2 times the crystal's bond, and like ones that share no unlike neighbour within 1.22 times their covalent radii's sum and 1.4 bonds (1.5 if both lack a neighbour). A core is named after the element of most of its oddly bonded atoms.", "cell_ang": [[18.93, -19.04, 0.05], [21.21, 19.04, 0.07], [0.0, 0.0, 7.75]], "P core": {"period_ang": 3.87, "in_7.75_ang_of_line": {"rings_of_3_4_5_or_7_atoms": {}, "atoms_without_their_four_usual_neighbours": {"P bonded to 3 Al": 4}}, "shortest_and_longest_bonds_ang": {"Al–P": [2.31, 2.45]}, "least_and_greatest_bond_angle_deg": [101, 118], "least_and_greatest_Voronoi_volume_percent_over_the_crystal's": [-5.3, 5.4], "atoms": ["P -1.05 -0.10 1.91 -0.34", "P -1.05 -0.10 5.78 -0.34", "P 1.44 -0.11 3.85 -0.34", "P 1.44 -0.11 7.73 -0.34", "Al -1.99 0.76 7.72 0.38", "Al -1.99 0.76 3.84 0.38", "Al 2.37 0.76 5.79 0.38", "Al 2.38 0.76 1.92 0.38", "Al -1.41 -2.41 5.78 0.38", "Al -1.41 -2.41 1.91 0.38", "Al 1.74 -2.41 3.85 0.39", "Al 1.74 -2.41 7.73 0.39", "P -0.42 -3.29 3.85 -0.39", "P -0.42 -3.29 7.72 -0.39", "P -1.59 3.14 7.72 -0.38", "P -1.59 3.14 3.84 -0.38", "P 1.97 3.14 5.78 -0.39", "P 1.98 3.14 1.91 -0.39", "Al 0.75 3.84 3.85 0.41", "Al 0.75 3.84 7.72 0.41", "P 2.83 -3.22 5.79 -0.39", "P 2.83 -3.22 1.92 -0.39", "P -4.32 0.05 7.72 -0.38", "P -4.32 0.05 3.84 -0.38"]}, "Al core": {"period_ang": 7.75, "in_7.75_ang_of_line": {"rings_of_3_4_5_or_7_atoms": {"5": 1, "7": 5}, "atoms_without_their_four_usual_neighbours": {"Al bonded to 1 Al and 3 P": 2, "Al bonded to 3 P": 2}}, "shortest_and_longest_bonds_ang": {"Al–P": [2.29, 2.55], "Al–Al": [2.59, 2.59]}, "least_and_greatest_bond_angle_deg": [88, 133], "least_and_greatest_Voronoi_volume_percent_over_the_crystal's": [-5.8, 12.0], "atoms": ["Al 0.98 0.29 6.23 0.17", "Al -1.35 0.31 7.37 0.17", "Al 1.45 0.27 2.06 0.47", "Al -1.86 0.29 3.77 0.48", "P 1.83 -0.69 4.14 -0.36", "P -2.20 -0.67 1.71 -0.37", "P 2.22 -0.79 0.17 -0.37", "P -2.58 -0.77 5.68 -0.38", "P 1.36 2.56 1.96 -0.39", "P 1.44 2.57 5.88 -0.39", "P -1.82 2.58 3.87 -0.39", "P -1.85 2.58 7.72 -0.39", "Al 0.39 3.36 3.95 0.40", "Al 0.32 3.41 0.00 0.39", "Al 1.59 -3.09 3.95 0.39", "Al 1.65 -3.13 0.08 0.39", "Al -1.96 -3.07 1.91 0.38", "Al -2.01 -3.11 5.78 0.39", "P -0.72 -3.76 7.73 -0.39", "P -0.74 -3.79 3.87 -0.39", "Al 4.26 0.08 4.02 0.39", "Al -2.92 3.35 1.91 0.39", "Al 4.45 0.05 0.12 0.38", "Al -2.94 3.36 5.81 0.39"]}}, "run_times": ["r²SCAN relaxations of a clean dipole's atoms and cell, in the DFT code, 3 runs (288 atoms): 451 to 497 s each on 16 vCPUs (AMD EPYC).", "r²SCAN band edges of a clean dipole, in the DFT code, 2 runs (288 atoms): 56 to 94 s each on 16 vCPUs (AMD EPYC).", "r²SCAN band edges of a clean dipole, in the DFT code (288 atoms): 27 s on one H200.", "r²SCAN single point of a clean dipole, with a search for lower electronic states, in the DFT code (288 atoms): 942 s on 16 vCPUs (AMD EPYC).", "HSE06 single point of a clean dipole, with a search for lower electronic states, in the DFT code (288 atoms): 173 s on one H200.", "dielectric-dependent r²SCAN hybrid single point of a clean dipole, with a search for lower electronic states, in the DFT code (288 atoms): 212 s on one H200.", "r²SCAN relaxations of the stacking fault alone, in the DFT code (12 atoms): 33 s on 8 vCPUs (AMD EPYC).", "a search for other forms of the cores, with the learned potential PET-MAD, 2 runs (288 atoms): 419 to 483 s each on 16 vCPUs (AMD EPYC, Intel Xeon).", "r²SCAN single point of the perfect supercell, with a search for lower electronic states, in the DFT code (288 atoms): 145 s on 16 vCPUs (AMD EPYC).", "HSE06 single point of the perfect supercell, with a search for lower electronic states, in the DFT code (288 atoms): 24 s on one H200.", "dielectric-dependent r²SCAN hybrid single point of the perfect supercell, with a search for lower electronic states, in the DFT code (288 atoms): 34 s on one H200."]}